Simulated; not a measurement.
{"formula": "Ag3Mg4Mo6O24", "space_group": "P-1", "property": "band gap", "method": {"name": "HSE06, without phonons or spin–orbit coupling", "program": "dft", "known_error": "In our tests HSE06 and r²SCAN disagreed on which magnets are half-metals, as on Co₂MnSi and Co₂FeSi, and we have no test of one spin's gap against measurement."}, "notes": ["HSE06 exaggerates a metal's splitting of the spins, and can make a half-metal of one that really has no such gap, or no moments.", "The calculation keeps the crystal's symmetry, so it could miss a gap that needs orbitals or charges to order, or atoms to pair.", "The remaining notes are on the crystal's structure and ground state.", "Without a U, r²SCAN can turn an insulating oxide or halide with moments into a metal.", "r²SCAN can give a metal moments that are too large, or that the real one lacks, and can choose the wrong order."], "caution": "The crystal's structure or ground state is in some doubt; see the notes after the results.", "values": {"band_gap_eV": 0.0, "gap_of_one_spin_eV": 4.26, "sizes_of_the_largest_moments_within_atomic_spheres_μB": {"Ag": 0.19}}, "structure": {"cell": {"a": 6.957, "b": 8.594, "c": 10.32, "alpha": 108.55, "beta": 104.57, "gamma": 102.98}, "sites": [["Ag", "1a", 0, 0, 0], ["Ag", "2i", 0.332, 0.8488, 0.359], ["Mg", "2i", 0.0311, 0.6922, 0.5164], ["Mg", "2i", 0.3747, 0.4651, 0.1039], ["Mo", "2i", 0.1158, 0.5964, 0.8365], ["Mo", "2i", 0.2101, 0.1622, 0.7606], ["Mo", "2i", 0.4098, 0.2492, 0.3653], ["O", "2i", 0.0225, 0.227, 0.6549], ["O", "2i", 0.0804, 0.5583, 0.6497], ["O", "2i", 0.119, 0.513, 0.1501], ["O", "2i", 0.1537, 0.9391, 0.6729], ["O", "2i", 0.1653, 0.8167, 0.927], ["O", "2i", 0.2049, 0.2122, 0.9407], ["O", "2i", 0.2578, 0.3235, 0.4665], ["O", "2i", 0.2745, 0.0247, 0.2543], ["O", "2i", 0.3301, 0.5331, 0.9214], ["O", "2i", 0.3367, 0.7203, 0.5108], ["O", "2i", 0.4321, 0.3576, 0.2496], ["O", "2i", 0.4634, 0.2685, 0.7652]], "relaxed_in": "r²SCAN", "starting_structure": "a guess, made by putting other elements into another crystal's structure, and relaxing or resizing it with learned potentials"}, "ground_state": {"method": "r²SCAN", "program": "dft", "energy_above_hull_meV_per_atom": 1, "band_gap_eV": 0.0, "magnetic_order": "ferromagnetic", "kind_of_order_is_decided_in_this_method": false}, "notes_on_the_results": {"notes": ["The bands touch, cross or nearly do, so any gap is under 0.05 eV.", "The band edges aren't followed once the gap has closed, so how far the bands overlap or have crossed is unknown.", "It is a half-metal in HSE06: the majority spin has a gap of 4.26 eV, with the Fermi level about 0.7 eV above the gap's lower edge.", "In r²SCAN it is a half-metal too.", "The remaining notes are on the crystal's structure and ground state.", "The magnetic order is undecided, since the lowest states are too close to rank with confidence.", "The ground state's Fermi level lies about 0.6 eV above a gap of about 0.4 eV, with 5 electrons between them for every 37 atoms, and about 0.1 eV below a gap of about 2.8 eV, with 1 hole between them for every 37 atoms. A functional without exact exchange, or a high symmetry, can spread out a carrier that the real crystal traps."]}, "run_times": {"this_property": ["HSE06 single point with band energies (37 atoms, 24 k-points, bands at 9 k-points, spin-polarised): 97 s on 32 vCPUs (AMD EPYC).", "PBEsol+U single point (37 atoms, 8 k-points, spin-polarised): 26 s on 4 vCPUs (AMD EPYC).", "HSE06 single point (37 atoms, 24 k-points, spin-polarised): 70 s on 32 vCPUs (AMD EPYC).", "Together these used 91 vCPU-minutes."]}}